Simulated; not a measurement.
{"series": "Adsorption of compounds of Al on fluorinated α-Al₂O₃(0001), with 15.3 bridging F per nm², beyond DFT", "what_changes": "the ligands", "about": "These values are gathered from the members' own records, and the series may have further members that aren't given here. A pair of members is compared in the methods that have both. The methods disagree on it if two put it in opposite orders, each by more than any stated margin, and it's otherwise too close to tell if one is within that margin. Signs are counted likewise. A percentage is null where the mean size is within the margin. Agreement between methods doesn't show that they're right.", "quantities": [{"quantity": "adsorption energy, in eV", "methods_and_checks": ["Plane-wave PAW DFT, with one adsorbate in a periodic slab's cell. A learned potential proposed the poses, r²SCAN+rVV10 relaxed the best, and the other functionals took its lowest structure, which they relaxed again on metals and left as it was elsewhere, so another form may be lower in them. Each value is for the lowest structure found in which the adsorbate stays whole, counted from the clean slab and the free adsorbate, and is negative for binding. A member that reacted in every start, or in effect in its lowest structure, is missing. Reactions weren't searched for and no barrier was calculated, so a member with no remark on a lower product may be only metastable too. Members can also differ in their cell, as each one's coverage shows, and unlike surfaces in their slab's thickness and in how fully they're ended. The methods beyond DFT are single points on r²SCAN+rVV10's structures. The RPA takes the whole slab and PBEsol's orbitals, and rSE adds renormalised single excitations. A CCSD(T)-corrected value is RPA+rSE's on the slab, or failing that r²SCAN+rVV10's, plus CCSD(T)'s difference from it on a capped cluster."], "members": [{"member": "AlCl3", "note": "0.7 per nm²; no bond to the surface; counted from the monomer, though its vapour can be largely dimers; in r²SCAN+rVV10 its class is unchecked against measurements; in RPA+rSE its class is unchecked against measurements", "RPA+rSE": -0.33, "RPA": -0.23, "r²SCAN+rVV10": -0.41, "rev-vdW-DF2": -0.31, "RPBE-D3": -0.31, "HSE06-D3": -0.53, "ωB97M-V": -0.44}, {"member": "AlMe2Cl", "note": "0.7 per nm²; no bond to the surface; counted from the monomer, though its vapour can be largely dimers; in r²SCAN+rVV10 its class is unchecked against measurements; in RPA+rSE its class is unchecked against measurements", "RPA+rSE": -0.35, "RPA": -0.25, "r²SCAN+rVV10": -0.42, "rev-vdW-DF2": -0.35, "RPBE-D3": -0.38, "HSE06-D3": -0.52, "ωB97M-V": -0.45}, {"member": "AlMe3", "note": "0.7 per nm²; no bond to the surface; counted from the monomer, though its vapour can be largely dimers; in r²SCAN+rVV10 its class is unchecked against measurements; in RPA+rSE its class is unchecked against measurements", "RPA+rSE": -0.33, "RPA": -0.23, "r²SCAN+rVV10": -0.4, "rev-vdW-DF2": -0.34, "RPBE-D3": -0.38, "HSE06-D3": -0.48, "ωB97M-V": -0.43}], "agreement": {"margin": 0.05, "all methods": {"on_each_member's_sign": {"agree": 3, "disagree": 0}, "on_each_pair's_order": {"agree": 0, "disagree": 0, "too_close_to_tell": 3}}, "RPA against RPA+rSE": {"on_each_member's_sign": {"agree": 3, "disagree": 0}, "on_each_pair's_order": {"agree": 0, "disagree": 0, "too_close_to_tell": 3}, "mean_difference": 0.1, "mean_absolute_difference_as_percent_of_the_mean_size": 29.7, "mean_absolute_difference_in_changes_between_members_as_percent_of_their_mean_size": null}, "r²SCAN+rVV10 against RPA+rSE": {"on_each_member's_sign": {"agree": 3, "disagree": 0}, "on_each_pair's_order": {"agree": 0, "disagree": 0, "too_close_to_tell": 3}, "mean_difference": -0.0733, "mean_absolute_difference_as_percent_of_the_mean_size": 21.8, "mean_absolute_difference_in_changes_between_members_as_percent_of_their_mean_size": null}, "rev-vdW-DF2 against RPA+rSE": {"on_each_member's_sign": {"agree": 3, "disagree": 0}, "on_each_pair's_order": {"agree": 0, "disagree": 0, "too_close_to_tell": 3}, "mean_difference": 0.00333, "mean_absolute_difference_as_percent_of_the_mean_size": 3.0, "mean_absolute_difference_in_changes_between_members_as_percent_of_their_mean_size": null}, "RPBE-D3 against RPA+rSE": {"on_each_member's_sign": {"agree": 3, "disagree": 0}, "on_each_pair's_order": {"agree": 0, "disagree": 0, "too_close_to_tell": 3}, "mean_difference": -0.02, "mean_absolute_difference_as_percent_of_the_mean_size": 9.9, "mean_absolute_difference_in_changes_between_members_as_percent_of_their_mean_size": null}, "HSE06-D3 against RPA+rSE": {"on_each_member's_sign": {"agree": 3, "disagree": 0}, "on_each_pair's_order": {"agree": 0, "disagree": 0, "too_close_to_tell": 3}, "mean_difference": -0.173, "mean_absolute_difference_as_percent_of_the_mean_size": 51.5, "mean_absolute_difference_in_changes_between_members_as_percent_of_their_mean_size": null}, "ωB97M-V against RPA+rSE": {"on_each_member's_sign": {"agree": 3, "disagree": 0}, "on_each_pair's_order": {"agree": 0, "disagree": 0, "too_close_to_tell": 3}, "mean_difference": -0.103, "mean_absolute_difference_as_percent_of_the_mean_size": 30.7, "mean_absolute_difference_in_changes_between_members_as_percent_of_their_mean_size": null}}}]}